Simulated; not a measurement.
{"formula": "KEuGeSe4", "space_group": "P2_1/m", "property": "magnetic ground state among collinear orders", "method": {"name": "r²SCAN+rVV10", "program": "dft", "known_error": "On compounds whose moments are Eu's in our tests, it told rightly whether a magnet has a net moment or is an antiferromagnet in 40 of 65, gave a net moment to 25 of the 51 antiferromagnets, and gave moments to all 6 that have no magnetic order. Its competing phases and elements may have used any of our builds. Put on one zero, their energies agreed within 0.13 meV per atom in nine of ten, but about one magnetic run in fifty ended in another state."}, "notes": ["The moments are spins alone, and a site's is that within a sphere whose radius is about 0.4 of its atom's shortest bond.", "A label such as Se3 counts that element's sites, in the structure's order.", "r²SCAN can make the volume of a compound of divalent Eu 5% too small."], "caution": "Some of these results are doubtful; see the notes after them.", "structure": {"cell": {"a": 7.125, "b": 6.376, "c": 9.065, "beta": 107.09}, "sites": [["K", "2e", 0.238, 0.25, 0.4401], ["Eu", "2e", 0.2556, 0.25, 0.9423], ["Ge", "2e", 0.7343, 0.25, 0.8153], ["Se", "2e", 0.9085, 0.25, 0.078], ["Se", "2e", 0.9213, 0.25, 0.646], ["Se", "4f", 0.49, 0.5152, 0.7683]], "relaxed_in": "r²SCAN+rVV10", "starting_structure": "a guess, made by putting other elements into another crystal's structure, and relaxing or resizing it with learned potentials"}, "values": {"magnetic_order": "antiferromagnetic", "kind_of_order_is_decided_in_this_method": false, "net_moment_μB_per_formula_unit": 0.0, "site_moments_μB": {"Eu": [6.61, -6.61], "Se3": [0.03, -0.03, 0.0]}, "list_of_orders": [{"order": "the ground state's order (spins opposed in half of the Eu–Eu pairs at 4.62 Å, half at 5.17 Å, all at 6.34 Å, none at 7.15 Å and half at 8.40 Å)", "energy_meV_per_magnetic_atom": -8.8}, {"order": "spins opposed in all of the Eu–Eu pairs at 4.62 Å, none at 5.17 Å, none at 6.34 Å, all at 7.15 Å and all at 8.40 Å", "energy_meV_per_magnetic_atom": -6.3}, {"order": "spins opposed in all of the Eu–Eu pairs at 4.62 Å, all at 5.17 Å, none at 6.34 Å, none at 7.15 Å and all at 8.40 Å", "energy_meV_per_magnetic_atom": -6.2}, {"order": "spins opposed in all of the Eu–Eu pairs at 4.62 Å, all at 5.17 Å, none at 6.34 Å, none at 7.15 Å and none at 8.40 Å", "energy_meV_per_magnetic_atom": -6.1}, {"order": "parallel spins", "energy_meV_per_magnetic_atom": 0}]}, "ground_state": {"method": "r²SCAN+rVV10", "program": "dft", "energy_above_hull_meV_per_atom": 13}, "notes_on_the_results": {"notes": ["By their coarse meshes of k-points, the list's energies can be several meV off.", "The crystal's relaxation began in space group P2_1 with 14 atoms in the primitive cell, and ended within 0.03 Å of the higher symmetry of space group P2_1/m.", "The magnetic order is undecided, since the lowest states are too close to rank with confidence. One of them has a net moment of 6.6 μB per formula unit, and the values are for another. Spins are opposed in half of the Eu–Eu pairs at 4.61 Å and in half at 5.17 Å. The spins form (010) layers 3.2 Å apart, two up and two down. The pairs that Se bridges at over 140° are Eu–Se–Eu at 6.38 Å (141°), all opposed.", "This is the lowest state found from 15 collinear starts. The list's distances and energies, per Eu, are from rougher runs with fewer k-points, on the structure relaxed from parallel spins. With the two compared states relaxed and with the full k-points, this state lies 3.7 meV per Eu below parallel spins. The list leaves out further states, from −3.0 up.", "r²SCAN puts europium's filled 4f states too high, which often closes a gap. In that functional the crystal's electrons nearly fill whole bands, so the real one may well be a semiconductor.", "r²SCAN+rVV10 can choose the wrong magnetic order in a metal."]}}